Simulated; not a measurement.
{"formula": "RbAtBr4", "space_group": "C2/c", "property": "Bader charges", "method": {"name": "r²SCAN+rVV10, with Bader's analysis of the density", "program": "our DFT code", "known_error": "In our tests on over 100 crystals, our DFT code's and VASP's mean charges of an element differed by 0.01 e in the median, and by about 0.3 e at most, in perchlorates, where our DFT code's match a calculation with all the electrons."}, "notes": ["A Bader charge is not an oxidation state: in a salt it's usually smaller, and in an alloy it also counts how the atoms share the space.", "Our own script averages the atoms' charges, and gives any maximum of the density on a bond between two like atoms of a non-metal or metalloid to those atoms.", "The values leave out spin–orbit coupling.", "The remaining notes are on the crystal's structure and ground state.", "Nearly all the compounds of At from which the hull is built are copies of like elements' compounds, so a missing competing phase is likelier than usual.", "Spin–orbit coupling, left out unless a result names it, is strong in At. In our r²SCAN tests it raised four astatides' formation energies by 0.2 eV per At atom, lowered KAtF₄'s by as much, and narrowed the astatides' gaps by up to 0.9 eV.", "The gap of a halide in r²SCAN+rVV10 is typically 25 to 35% too narrow, by our tests.", "With spin–orbit coupling a gap in r²SCAN+rVV10 is usually too narrow, so it needn't be nearer the real one than the gap without."], "structure": {"cell": {"a": 13.15, "b": 5.977, "c": 11.204, "beta": 98.23}, "sites": [["Rb", "4e", 0, 0.2475, 0.25], ["At", "4c", 0.25, 0.25, 0], ["Br", "8f", 0.0427, 0.2459, 0.9212], ["Br", "8f", 0.229, 0.103, 0.6534]], "relaxed_in": "r²SCAN+rVV10", "starting_structure": "a guess, made by putting other elements into another crystal's structure, with its cell estimated from like compounds, by learned potentials and a fit to DFT's volumes"}, "values": {"mean_charges_e": {"Rb": 0.87, "At": 1.03, "Br": -0.48}, "mean_basin_volumes_Å3": {"Rb": 30.1, "At": 32.5, "Br": 38.7}}, "ground_state": {"method": "r²SCAN+rVV10", "program": "our DFT code", "energy_above_hull_meV_per_atom": 0, "magnetic_order": "none"}, "run_times": {"this_property": ["Our DFT code, r²SCAN+rVV10 single point with Bader charges (12 atoms, 98 k-points): 22 s on 16 vCPUs (Intel Xeon)."]}}